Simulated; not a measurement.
{"subject": "Diffusion of the Si vacancy along the coincidence interface of B20 CoSi(001) with Ti(0001)", "series": ["Vacancies, alone or with a guest, diffusing along the coincidence interface of B20 CoSi(001) with Ti(0001), in which the moving element changes", "Diffusion of the Si vacancy along interfaces of CoSi (B20), in which the liner or cap changes"], "method": "Plane-wave PAW r²SCAN, at a cutoff of 510 eV, with no spin–orbit coupling, zero-point energy, tunnelling or entropy. The periodic cell has 204 sites and one defect, 8.8 Å from its images. Its size is fixed, as are the atoms at its second interface, 13.6 Å away through the CoSi and 8.8 Å on the other side. The perfect crystal's cell has 128 sites, and meshes that are about as dense. A learned potential proposed the defect's forms and the hops between them, some of several atoms at once, from 4.5 Å into the CoSi, where heights are negative, to 1.0 Å beyond the interface. An optimiser of ours then relaxed on r²SCAN's forces the forms that might be lowest, and the forms and saddles of the lowest routes, aiming at 0.03 eV/Å, on 3 k-points and with a Gaussian smearing of 0.25 eV. Those runs had no spin. Each relaxed hop was traced from end to end, in steps that move no atom by more than about 1 Å, so a short one may have no points but its ends and its top. No frequencies were calculated. Each energy is a single point on 22 k-points, with a search for lower electronic states, extrapolated from a smearing of 0.15 eV. There the program solves a few k-points and interpolates to the rest, and the search's trials take a coarser mesh. The other methods are such single points on r²SCAN's deciding structures, on 22 k-points, scaled to their own volume of CoSi: PBEsol (390 eV, lengths × 1.0007) and RPBE (390 eV, lengths × 1.0174). Lengths, charges and moments are r²SCAN's. A route is a chain of hops that carries the defect on without end, at least partly along the named direction, and its migration barrier is its highest point over that defect's lowest form. Either element could hop into the vacancy, making antisites near it (up to three in the search's starts), so the defect is any such group that lacks one Si atom, and it travels whole. Routes that need a second vacancy are left out. The clean interface has the crystal's composition, and a strongly bound defect may mean that a real one doesn't. Each migration barrier counts from the lowest state in its own cell, so where the interface binds the mover it can have a higher one than the crystal and still carry more.", "known_errors": "In random cases without a gap, a second search, twice as hard and on another potential, changed the easiest direction's value by 0.03 eV on average (2% of the mean value), and by over 0.1 eV in 4 of 32, and the other direction's by 0.02 eV on average (1% of the mean value), and by over 0.1 eV in 3 of 32. In tests, mostly of metals' grain boundaries, a new search in a cell of about twice the area changed the easiest direction's value by 0.15 eV on average (8% of the mean value), and by over 0.1 eV in 7 of 12, and the other direction's by 0.13 eV on average (6% of the mean value), and by over 0.1 eV in 3 of 11. One ordered boundary or interface at 0 K isn't a real one, which is more disordered and has many routes. ", "lab_check": "This sort missed its lab check, of activation energies along wires' interfaces. Differences between liners or caps were off by 0.39 eV, or 128% of their measured size. Real liners and caps are often amorphous, and ours are crystals.", "clean_interface": {"method": "r²SCAN", "surface_cells_of_wire_and_partner": [6, 15], "angle_between_their_shortest_lattice_vectors_deg": 0.0, "wire_strain_percent": 0, "partner_principal_strains_percent": [3.4, -0.5], "wire_thickness_A": 13.6, "partner_thickness_A": 8.8, "wire_atoms_in_a_full_layer": 24, "wire_atoms_added_at_the_interface": 0, "wires_outer_layers": [{"atoms": 24, "spacing_from_the_partners_first_layer_A": 2.34}], "pairs_across_the_interface": {"Co-Ti": {"shortest_A": 2.24, "within_3.43_A": {"pairs_per_nm2": 28.6, "mean_A": 2.86}}, "Si-Ti": {"shortest_A": 2.48, "within_3.25_A": {"pairs_per_nm2": 24.3, "mean_A": 2.77}}}, "work_of_separation_J_m2": 3.89, "work_of_parting_one_layer_within_the_wire_J_m2": 3.43, "partner": "Every layer of it has distorted, by 0.4 to 0.59 Å.", "doubts": ["Some of these results are doubtful; see the notes after them."], "found_by": "learned potentials' searches over translations and the number of the wire's formula units, with the lowest forms relaxed in r²SCAN. The orientation and termination were chosen, and the interface was kept sharp.", "notes_on_the_results": {"doubts": ["It has an electronic state 0.20 eV a cell below the one in which it was relaxed."]}}, "doubts": ["Some of these results are doubtful; see the notes after them."], "in_the_perfect_crystal": [{"defect": "the Si vacancy", "searched": {"PET-MAD": {"starts": 277, "forms": 213, "paths": 27}, "r²SCAN": {"forms": 8, "paths": 1}}, "forms": [{"form": "A", "emptiest_Si_site_before_it_was_emptied": {"neighbours_A": {"Co": [2.29, 2.31, 2.31, 2.31, 2.4, 2.4, 2.4], "Si": [2.71, 2.71, 2.71, 2.71, 2.71, 2.71]}, "next_atom_beyond_those_A": 3.59, "Voronoi_volume_A3": 10.6}, "nearest_atom_to_that_site_now_A": 2.31, "over_the_lowest_form_eV": {"r²SCAN": 0.0}}, {"form": "B", "antisites": ["Co on Si, 2.3 Å from the empty site"], "element_of_the_empty_site": "Co", "emptiest_Co_site_before_it_was_emptied": {"neighbours_A": {"Si": [2.29, 2.31, 2.31, 2.31, 2.4, 2.4, 2.4], "Co": [2.7, 2.7, 2.7, 2.7, 2.7, 2.7]}, "next_atom_beyond_those_A": 3.59, "Voronoi_volume_A3": 10.5}, "nearest_atom_to_that_site_now_A": 2.1, "over_the_lowest_form_eV": {"r²SCAN": 0.57}}, {"form": "C", "antisites": ["Co on Si, 2.4 Å from the empty site"], "element_of_the_empty_site": "Co", "emptiest_Co_site_before_it_was_emptied": {"neighbours_A": {"Si": [2.29, 2.31, 2.31, 2.31, 2.4, 2.4, 2.4], "Co": [2.7, 2.7, 2.7, 2.7, 2.7, 2.7]}, "next_atom_beyond_those_A": 3.59, "Voronoi_volume_A3": 10.5}, "nearest_atom_to_that_site_now_A": 2.12, "over_the_lowest_form_eV": {"r²SCAN": 0.61}}, {"form": "D", "antisites": ["Co on Si, 3.6 Å from the empty site"], "element_of_the_empty_site": "Co", "emptiest_Co_site_before_it_was_emptied": {"neighbours_A": {"Si": [2.29, 2.31, 2.31, 2.31, 2.4, 2.4, 2.4], "Co": [2.7, 2.7, 2.7, 2.7, 2.7, 2.7]}, "next_atom_beyond_those_A": 3.59, "Voronoi_volume_A3": 10.5}, "nearest_atom_to_that_site_now_A": 2.19, "over_the_lowest_form_eV": {"r²SCAN": 0.73}}, {"form": "E", "antisites": ["Co on Si, 4.2 Å from the empty site"], "element_of_the_empty_site": "Co", "emptiest_Co_site_before_it_was_emptied": {"neighbours_A": {"Si": [2.29, 2.31, 2.31, 2.31, 2.4, 2.4, 2.4], "Co": [2.7, 2.7, 2.7, 2.7, 2.7, 2.7]}, "next_atom_beyond_those_A": 3.59, "Voronoi_volume_A3": 10.5}, "nearest_atom_to_that_site_now_A": 2.18, "over_the_lowest_form_eV": {"r²SCAN": 0.76}}, {"form": "F", "antisites": ["Co on Si, 4.5 Å from the empty site"], "element_of_the_empty_site": "Co", "emptiest_Co_site_before_it_was_emptied": {"neighbours_A": {"Si": [2.29, 2.31, 2.31, 2.31, 2.4, 2.4, 2.4], "Co": [2.7, 2.7, 2.7, 2.7, 2.7, 2.7]}, "next_atom_beyond_those_A": 3.59, "Voronoi_volume_A3": 10.5}, "nearest_atom_to_that_site_now_A": 2.2, "over_the_lowest_form_eV": {"r²SCAN": 0.79}}, {"form": "G", "antisites": ["Co on Si, 4.1 Å from the empty site"], "element_of_the_empty_site": "Co", "emptiest_Co_site_before_it_was_emptied": {"neighbours_A": {"Si": [2.29, 2.31, 2.31, 2.31, 2.4, 2.4, 2.4], "Co": [2.7, 2.7, 2.7, 2.7, 2.7, 2.7]}, "next_atom_beyond_those_A": 3.59, "Voronoi_volume_A3": 10.5}, "nearest_atom_to_that_site_now_A": 2.24, "over_the_lowest_form_eV": {"r²SCAN": 0.83}}], "main_hops": [{"hop": 1, "between_forms": ["A", "A"], "atoms_that_move_A": [["Si", 2.51]], "Si_at_the_top": {"neighbours_A": {"Co": [2.1, 2.17, 2.21, 2.4, 2.45], "Si": [2.28]}, "next_atom_beyond_those_A": 2.88, "Voronoi_volume_A3": 12.8, "Bader_charge_e": 0.69, "moment_muB": 0.0}, "top_over_its_two_ends_eV": {"r²SCAN": [1.07, 1.07]}, "top_over_the_lowest_form_eV": {"r²SCAN": 1.07}}], "lowest_route_in_any_direction": {"hops_in_a_repeat": 2, "repeat_A": 4.38, "highest_hop": 1, "migration_barrier_eV": {"r²SCAN": 1.07, "PBEsol": 1.03, "RPBE": 0.92}}}], "at_the_interface": [{"defect": "the Si vacancy", "searched": {"PET-MAD": {"starts": 808, "forms": 234, "paths": 599}, "r²SCAN": {"forms": 14, "paths": 11, "further_tops_looked_at": 23}}, "forms": [{"form": "A", "antisites": ["Co on Si, 2.4 Å from the empty site"], "atoms_between_sites": ["Ti"], "element_of_the_empty_site": "Co", "emptiest_Co_site_before_it_was_emptied": {"height_A": -1.07, "neighbours_A": {"Ti": [2.24, 2.69], "Si": [2.26, 2.32, 2.34, 2.35, 2.4], "Co": [2.57, 2.61, 2.73]}, "next_atom_beyond_those_A": 3.26, "Voronoi_volume_A3": 11.2}, "nearest_atom_to_that_site_now_A": 1.34, "host_atoms_well_off_their_sites": 1, "over_the_lowest_form_eV": {"r²SCAN": 0.0}}, {"form": "B", "emptiest_Si_site_before_it_was_emptied": {"height_A": -1.8, "neighbours_A": {"Co": [2.27, 2.3, 2.31, 2.34, 2.43, 2.44], "Si": [2.55, 2.7, 2.74, 2.74, 2.75], "Ti": [2.69]}, "next_atom_beyond_those_A": 3.32, "Voronoi_volume_A3": 11.1}, "nearest_atom_to_that_site_now_A": 2.14, "over_the_lowest_form_eV": {"r²SCAN": 0.01}}, {"form": "C", "emptiest_Si_site_before_it_was_emptied": {"height_A": -1.69, "neighbours_A": {"Co": [2.32, 2.32, 2.34, 2.39, 2.4, 2.54], "Si": [2.57, 2.58, 2.78, 2.8, 2.82], "Ti": [2.87]}, "next_atom_beyond_those_A": 3.36, "Voronoi_volume_A3": 12.1}, "nearest_atom_to_that_site_now_A": 2.24, "over_the_lowest_form_eV": {"r²SCAN": 0.09}}, {"form": "D", "emptiest_Si_site_before_it_was_emptied": {"height_A": -1.94, "neighbours_A": {"Co": [2.26, 2.28, 2.29, 2.34, 2.34, 2.4], "Ti": [2.6], "Si": [2.61, 2.63, 2.66, 2.68, 2.71]}, "next_atom_beyond_those_A": 3.52, "Voronoi_volume_A3": 10.6}, "nearest_atom_to_that_site_now_A": 2.12, "over_the_lowest_form_eV": {"r²SCAN": 0.1}}, {"form": "E", "emptiest_Si_site_before_it_was_emptied": {"height_A": -3.95, "neighbours_A": {"Co": [2.31, 2.32, 2.33, 2.34, 2.4, 2.42, 2.42], "Si": [2.69, 2.7, 2.72, 2.72, 2.73, 2.76]}, "next_atom_beyond_those_A": 3.56, "Voronoi_volume_A3": 10.7}, "nearest_atom_to_that_site_now_A": 2.35, "over_the_lowest_form_eV": {"r²SCAN": 0.19}}, {"form": "F", "emptiest_Si_site_before_it_was_emptied": {"height_A": -3.23, "neighbours_A": {"Co": [2.27, 2.29, 2.29, 2.31, 2.41, 2.41, 2.42], "Si": [2.66, 2.66, 2.7, 2.71, 2.73, 2.78]}, "next_atom_beyond_those_A": 3.52, "Voronoi_volume_A3": 10.5}, "nearest_atom_to_that_site_now_A": 2.3, "over_the_lowest_form_eV": {"r²SCAN": 0.22}}, {"form": "G", "antisites": ["Co on Si, 2.3 Å from the empty site"], "atoms_between_sites": ["Ti"], "element_of_the_empty_site": "Co", "emptiest_Co_site_before_it_was_emptied": {"height_A": -1.07, "neighbours_A": {"Ti": [2.24, 2.69], "Si": [2.26, 2.32, 2.34, 2.35, 2.4], "Co": [2.57, 2.61, 2.73]}, "next_atom_beyond_those_A": 3.26, "Voronoi_volume_A3": 11.2}, "nearest_atom_to_that_site_now_A": 1.28, "host_atoms_well_off_their_sites": 1, "over_the_lowest_form_eV": {"r²SCAN": 0.23}}, {"form": "H", "emptiest_Si_site_before_it_was_emptied": {"height_A": -3.19, "neighbours_A": {"Co": [2.32, 2.33, 2.33, 2.35, 2.35, 2.37, 2.39], "Si": [2.66, 2.69, 2.69, 2.7, 2.74, 2.8]}, "next_atom_beyond_those_A": 3.54, "Voronoi_volume_A3": 10.6}, "nearest_atom_to_that_site_now_A": 2.32, "over_the_lowest_form_eV": {"r²SCAN": 0.35}}, {"form": "I", "antisites": ["Co on Si, 4.2 Å from the empty site", "Si on Co, 2.3 Å from the empty site"], "atoms_between_sites": ["Ti"], "element_of_the_empty_site": "Si", "emptiest_Si_site_before_it_was_emptied": {"height_A": -1.11, "neighbours_A": {"Co": [2.26, 2.27, 2.28, 2.39, 2.39], "Ti": [2.49, 2.65], "Si": [2.58, 2.66, 2.67]}, "next_atom_beyond_those_A": 3.44, "Voronoi_volume_A3": 11.8}, "nearest_atom_to_that_site_now_A": 1.38, "host_atoms_well_off_their_sites": 1, "over_the_lowest_form_eV": {"r²SCAN": 0.42}}, {"form": "J", "emptiest_Si_site_before_it_was_emptied": {"height_A": -3.9, "neighbours_A": {"Co": [2.29, 2.31, 2.32, 2.35, 2.38, 2.4, 2.46], "Si": [2.68, 2.69, 2.74, 2.74, 2.75, 2.84]}, "next_atom_beyond_those_A": 3.52, "Voronoi_volume_A3": 10.7}, "nearest_atom_to_that_site_now_A": 2.33, "over_the_lowest_form_eV": {"r²SCAN": 0.42}}, {"form": "K", "emptiest_Si_site_before_it_was_emptied": {"height_A": -3.19, "neighbours_A": {"Co": [2.32, 2.33, 2.33, 2.35, 2.35, 2.37, 2.39], "Si": [2.66, 2.69, 2.69, 2.7, 2.74, 2.8]}, "next_atom_beyond_those_A": 3.54, "Voronoi_volume_A3": 10.6}, "nearest_atom_to_that_site_now_A": 1.81, "over_the_lowest_form_eV": {"r²SCAN": 0.46}}, {"form": "L", "emptiest_Si_site_before_it_was_emptied": {"height_A": -3.1, "neighbours_A": {"Co": [2.29, 2.31, 2.33, 2.33, 2.42, 2.42, 2.44], "Si": [2.68, 2.73, 2.74, 2.76, 2.77, 2.83]}, "next_atom_beyond_those_A": 3.6, "Voronoi_volume_A3": 10.8}, "nearest_atom_to_that_site_now_A": 2.35, "over_the_lowest_form_eV": {"r²SCAN": 0.46}}], "main_hops": [{"hop": 1, "between_forms": ["J", "L"], "atoms_that_move_A": [["Si", 2.44]], "Si_at_the_top": {"height_A": -3.09, "neighbours_A": {"Co": [2.15, 2.18, 2.28, 2.34, 2.55, 2.64], "Si": [2.4]}, "next_atom_beyond_those_A": 3.05, "Voronoi_volume_A3": 12.9, "moment_muB": -0.04}, "top_over_its_two_ends_eV": {"r²SCAN": [0.58, 0.54]}, "top_over_the_lowest_form_eV": {"r²SCAN": 1.0}}, {"hop": 2, "between_forms": ["H", "D"], "atoms_that_move_A": [["Si", 2.44]], "Si_at_the_top": {"height_A": -2.32, "neighbours_A": {"Co": [2.12, 2.18, 2.23, 2.29, 2.52], "Si": [2.31]}, "next_atom_beyond_those_A": 2.88, "Voronoi_volume_A3": 12.6, "moment_muB": -0.01}, "top_over_its_two_ends_eV": {"r²SCAN": [0.66, 0.91]}, "top_over_the_lowest_form_eV": {"r²SCAN": 1.01}}, {"hop": 3, "between_forms": ["H", "C"], "atoms_that_move_A": [["Si", 2.72]], "Si_at_the_top": {"height_A": -2.57, "neighbours_A": {"Co": [2.13, 2.19, 2.24, 2.39, 2.47], "Si": [2.32]}, "next_atom_beyond_those_A": 2.93, "Voronoi_volume_A3": 13.0, "moment_muB": -0.01}, "top_over_its_two_ends_eV": {"r²SCAN": [0.66, 0.92]}, "top_over_the_lowest_form_eV": {"r²SCAN": 1.01}}, {"hop": 4, "between_forms": ["F", "D"], "atoms_that_move_A": [["Si", 2.59]], "Si_at_the_top": {"height_A": -2.44, "neighbours_A": {"Co": [2.16, 2.18, 2.2, 2.29, 2.51, 2.78], "Si": [2.31]}, "next_atom_beyond_those_A": 3.09, "Voronoi_volume_A3": 12.7, "moment_muB": -0.02}, "top_over_its_two_ends_eV": {"r²SCAN": [0.89, 1.02]}, "top_over_the_lowest_form_eV": {"r²SCAN": 1.12}}, {"hop": 5, "between_forms": ["F", "I"], "atoms_that_move_A": [["Si", 2.48], ["Co", 1.95], ["Si", 1.76], ["Ti", 1.12]], "Si_at_the_top": {"height_A": -2.04, "neighbours_A": {"Co": [2.1, 2.18, 2.18, 2.39, 2.42], "Si": [2.27]}, "next_atom_beyond_those_A": 2.94, "Voronoi_volume_A3": 12.3, "moment_muB": -0.03}, "top_over_its_two_ends_eV": {"r²SCAN": [1.02, 0.82]}, "top_over_the_lowest_form_eV": {"r²SCAN": 1.24}}, {"hop": 6, "between_forms": ["E", "L"], "atoms_that_move_A": [["Si", 2.55]], "Si_at_the_top": {"height_A": -3.86, "neighbours_A": {"Co": [2.11, 2.19, 2.24, 2.43, 2.48], "Si": [2.3]}, "next_atom_beyond_those_A": 2.81, "Voronoi_volume_A3": 12.9, "moment_muB": -0.0}, "top_over_its_two_ends_eV": {"r²SCAN": [1.06, 0.79]}, "top_over_the_lowest_form_eV": {"r²SCAN": 1.25}}, {"hop": 7, "between_forms": ["H", "J"], "atoms_that_move_A": [["Si", 2.5]], "Si_at_the_top": {"height_A": -3.75, "neighbours_A": {"Co": [2.09, 2.16, 2.28, 2.51, 2.52], "Si": [2.33]}, "next_atom_beyond_those_A": 2.92, "Voronoi_volume_A3": 13.3, "moment_muB": -0.02}, "top_over_its_two_ends_eV": {"r²SCAN": [1.14, 1.07]}, "top_over_the_lowest_form_eV": {"r²SCAN": 1.49}}], "lowest_route_along_[100]": {"hops_in_a_repeat": 5, "repeat_A": {"[100]": 8.76, "[010]": 0.0}, "highest_hop": 5, "migration_barrier_eV": {"r²SCAN": 1.24, "PBEsol": 1.4, "RPBE": 1.22}}, "lowest_route_along_[010]": {"hops_in_a_repeat": 6, "repeat_A": {"[100]": 4.38, "[010]": 13.15}, "highest_hop": 7, "migration_barrier_eV": {"r²SCAN": 1.49, "PBEsol": 1.71, "RPBE": 1.4}}}], "result": {"in the perfect crystal": {"migration_barrier_eV": {"r²SCAN": 1.07, "PBEsol": 1.03, "RPBE": 0.92}}, "along [100]": {"migration_barrier_eV": {"r²SCAN": 1.24, "PBEsol": 1.4, "RPBE": 1.22}}, "along [010]": {"migration_barrier_eV": {"r²SCAN": 1.49, "PBEsol": 1.71, "RPBE": 1.4}}, "segregation_energy_eV_negative_if_bound": {"r²SCAN": -0.56, "PBEsol": -0.91, "RPBE": -0.67}, "easiest_top_over_the_lowest_state_in_the_perfect_crystal_eV": {"r²SCAN": 0.68, "PBEsol": 0.49, "RPBE": 0.55}, "easiest_direction_less_the_perfect_crystal_eV": {"r²SCAN": 0.17, "PBEsol": 0.37, "RPBE": 0.3}, "agreement": "The methods agree on the sign. In r²SCAN, PBEsol and RPBE the migration barrier is higher along the interface. They span 0.20 eV, or 54% of the largest.", "with_the_segregation_energy_counted": {"about": "That difference plus the segregation energy is the change in the activation energy of the flux that this defect carries, while it's dilute and in equilibrium with the perfect crystal. A strongly bound one soon fills its sites, and then gains less. Another defect may carry more.", "easiest_direction_less_the_perfect_crystal_eV": {"r²SCAN": -0.39, "PBEsol": -0.54, "RPBE": -0.36}, "agreement": "The methods agree on the sign. In r²SCAN, PBEsol and RPBE that flux has a lower activation energy along the interface. They span 0.18 eV, or 33% of the largest."}, "log10_rates": {"about": "The common logarithm of (kT/h) exp(−E/kT), per second, with that migration barrier as E. The prefactor is assumed, and entropies and correlation are left out, so it may be off by a few powers of ten. It's for a defect that is already there.", "at_100_C": {"easiest direction": {"r²SCAN": -3.9, "PBEsol": -6.0, "RPBE": -3.6, "spread": 2.4}, "perfect crystal": {"r²SCAN": -1.6, "PBEsol": -1.0, "RPBE": 0.5, "spread": 2.1}}, "at_400_C": {"easiest direction": {"r²SCAN": 3.9, "PBEsol": 2.7, "RPBE": 4.0, "spread": 1.3}, "perfect crystal": {"r²SCAN": 5.1, "PBEsol": 5.4, "RPBE": 6.3, "spread": 1.2}}}}, "structures": {"of": "the Si vacancy, at the interface, relaxed in r²SCAN", "cell_A": [[8.7644, 0.0, 0.0], [-4.3822, 13.1466, 0.0], [-0.5568, 0.8516, 22.4265]], "interface_at_z_A": 11.21, "symbols": "Co Co Co Co Co Co Co Co Co Co Co Co Ti Ti Ti Ti Ti Ti Ti Ti Ti Ti Ti Ti Ti Ti Ti Si Si Si Si Si Si Si Si Si Si Si Si Co Co Co Co Co Co Co Co Co Co Co Co Co Co Co Co Co Co Co Co Co Co Co Co Co Co Co Co Co Co Co Co Co Co Co Co Co Co Co Co Co Co Co Co Co Co Co Co Co Co Co Co Co Co Co Co Co Co Co Co Ti Ti Ti Ti Ti Ti Ti Ti Ti Ti Ti Ti Ti Ti Ti Ti Ti Ti Ti Ti Ti Ti Ti Ti Ti Ti Ti Ti Ti Ti Ti Ti Ti Ti Ti Ti Ti Ti Ti Ti Ti Ti Ti Ti Ti Si Si Si Si Si Si Si Si Si Si Si Si Si Si Si Si Si Si Si Si Si Si Si Si Si Si Si Si Si Si Si Si Si Si Si Si Si Si Si Si Si Si Si Si Si Si Si Si Si Si Si Si Si Si Si Si Si Si Si", "lowest_form_A": [[0.68, 0.98, 20.9], [0.73, 5.45, 20.76], [0.83, 10.0, 20.85], [5.21, 1.1, 20.88], [5.11, 5.56, 20.76], [5.08, 10.06, 20.91], [-2.35, 12.1, 21.82], [2.01, 3.3, 21.65], [2.01, 7.76, 21.72], [1.99, 12.1, 21.92], [6.38, 3.3, 21.73], [-2.36, 7.75, 21.63], [7.47, 1.51, 19.14], [1.75, 12.11, 19.16], [6.13, 4.07, 19.15], [4.5, 1.36, 18.68], [-1.8, 12.25, 19.23], [4.55, 6.6, 18.52], [2.91, 4.48, 18.99], [1.8, 1.92, 19.11], [4.43, 11.95, 18.45], [3.01, 9.57, 19.14], [1.83, 7.02, 19.18], [0.11, 4.22, 18.52], [0.08, 9.25, 18.67], [-1.33, 6.7, 18.96], [-2.71, 9.28, 19.02], [4.05, 12.08, 20.9], [-0.18, 3.22, 20.84], [-0.12, 7.79, 20.87], [-0.08, 12.1, 21.04], [4.22, 3.2, 20.8], [4.21, 7.79, 20.78], [2.91, 1.05, 21.5], [2.89, 5.51, 21.49], [2.9, 9.89, 21.76], [7.28, 1.05, 21.77], [-1.48, 5.45, 21.46], [-1.46, 9.91, 21.5], [4.78, 10.35, 0.68], [0.42, 1.55, 0.61], [0.39, 5.93, 0.54], [0.38, 10.28, 0.67], [4.76, 1.53, 0.56], [4.78, 5.95, 0.52], [-0.87, 12.53, 1.56], [3.52, 3.75, 1.46], [3.52, 8.12, 1.53], [3.52, 12.53, 1.59], [-0.86, 3.75, 1.48], [-0.88, 8.12, 1.51], [1.33, 0.32, 2.83], [1.33, 4.67, 2.76], [1.33, 9.04, 2.82], [5.7, 0.32, 2.83], [5.71, 4.68, 2.75], [5.71, 9.05, 2.81], [-1.78, 11.28, 3.73], [2.6, 2.51, 3.71], [2.6, 6.86, 3.68], [2.6, 11.27, 3.75], [6.98, 2.51, 3.71], [-1.79, 6.87, 3.68], [4.81, 10.36, 5.01], [0.42, 1.61, 5.02], [0.42, 5.96, 4.96], [0.42, 10.35, 5.0], [4.8, 1.61, 5.01], [4.8, 5.96, 4.97], [-0.85, 12.58, 5.93], [3.54, 3.79, 5.92], [3.54, 8.17, 5.9], [3.54, 12.57, 5.94], [-0.85, 3.78, 5.92], [-0.85, 8.17, 5.86], [1.35, 0.35, 7.23], [1.36, 4.72, 7.17], [1.38, 9.11, 7.15], [5.75, 0.35, 7.22], [5.73, 4.72, 7.2], [-3.02, 9.1, 7.18], [-1.76, 11.32, 8.09], [2.63, 2.55, 8.14], [2.65, 6.94, 8.05], [2.65, 11.27, 8.09], [6.99, 2.56, 8.18], [-1.74, 6.93, 8.04], [4.89, 10.34, 9.41], [0.42, 1.61, 9.47], [0.44, 6.03, 9.27], [0.42, 10.35, 9.27], [4.81, 1.55, 9.46], [4.81, 6.05, 9.42], [-0.84, 12.51, 10.33], [3.48, 3.98, 10.3], [2.64, 10.13, 10.39], [3.51, 12.43, 10.27], [-0.83, 3.84, 10.32], [-0.65, 8.17, 10.16], [7.34, 3.13, 12.51], [1.25, 13.36, 12.07], [5.52, 5.31, 11.96], [4.48, 2.7, 12.06], [-1.5, 13.54, 12.5], [3.95, 8.27, 11.35], [2.91, 5.68, 12.62], [1.38, 2.99, 12.06], [-0.01, 0.42, 12.08], [2.84, 11.07, 12.48], [1.25, 8.09, 11.96], [0.1, 5.51, 12.0], [0.06, 10.68, 11.98], [-1.64, 8.34, 12.24], [-3.3, 10.93, 11.92], [7.21, 1.05, 14.31], [1.1, 11.98, 14.4], [5.55, 4.09, 14.38], [4.56, 1.47, 14.69], [-1.55, 11.54, 14.31], [4.64, 6.79, 14.54], [2.92, 3.65, 14.33], [1.18, 1.5, 14.38], [-4.22, 12.04, 14.62], [2.84, 8.92, 14.21], [1.13, 6.77, 14.36], [0.22, 4.16, 14.61], [0.14, 9.4, 14.6], [-1.52, 6.28, 14.19], [-3.26, 9.39, 14.22], [7.19, 2.98, 16.5], [1.86, 13.52, 16.77], [6.24, 5.59, 16.69], [4.49, 3.46, 16.85], [-1.61, 13.49, 16.57], [4.45, 8.72, 16.72], [2.83, 5.67, 16.38], [1.84, 3.07, 16.71], [0.15, 0.87, 16.78], [2.73, 10.87, 16.45], [1.81, 8.32, 16.72], [0.18, 6.14, 16.74], [0.06, 11.36, 16.87], [-1.63, 8.23, 16.44], [-2.59, 10.87, 16.73], [-3.1, 12.55, 0.72], [1.27, 3.79, 0.58], [1.26, 8.18, 0.66], [1.24, 12.57, 0.74], [5.64, 3.8, 0.58], [5.67, 8.2, 0.62], [-1.74, 10.36, 1.5], [2.64, 1.61, 1.43], [2.64, 5.98, 1.41], [2.65, 10.37, 1.55], [7.02, 1.62, 1.46], [-1.75, 5.98, 1.37], [4.85, 11.22, 2.89], [0.46, 2.46, 2.84], [0.45, 6.8, 2.81], [0.45, 11.21, 2.88], [4.83, 2.46, 2.83], [4.85, 6.81, 2.82], [3.47, 0.28, 3.69], [3.48, 4.64, 3.63], [3.48, 9.01, 3.68], [7.85, 0.28, 3.7], [-0.91, 4.64, 3.63], [-0.91, 9.02, 3.65], [-3.09, 12.61, 5.08], [1.29, 3.83, 5.04], [1.3, 8.2, 5.02], [1.29, 12.62, 5.07], [5.67, 3.83, 5.05], [5.68, 8.2, 5.04], [-1.72, 10.42, 5.86], [2.66, 1.66, 5.89], [2.67, 6.02, 5.83], [2.69, 10.42, 5.87], [7.04, 1.66, 5.89], [-1.72, 6.02, 5.83], [4.87, 11.26, 7.28], [0.47, 2.49, 7.3], [0.5, 6.87, 7.18], [0.5, 11.27, 7.22], [4.86, 2.49, 7.31], [4.87, 6.87, 7.25], [-0.88, 13.44, 8.1], [3.51, 4.71, 8.06], [3.52, 9.08, 8.11], [3.49, 13.44, 8.11], [-0.9, 4.69, 8.04], [-0.87, 9.05, 7.97], [-3.05, 12.61, 9.67], [1.31, 3.92, 9.52], [1.51, 8.35, 9.42], [1.33, 12.44, 9.59], [5.68, 3.84, 9.66], [5.8, 8.22, 9.54], [-1.66, 10.28, 10.14], [2.67, 1.65, 10.28], [2.57, 6.13, 10.22], [7.01, 1.62, 10.33], [-1.67, 6.13, 10.18]], "top_of_the_easiest_route_A": [[0.68, 0.98, 20.9], [0.73, 5.45, 20.76], [0.83, 10.0, 20.85], [5.21, 1.1, 20.88], [5.11, 5.56, 20.76], [5.08, 10.06, 20.91], [-2.35, 12.1, 21.82], [2.01, 3.3, 21.65], [2.01, 7.76, 21.72], [1.99, 12.1, 21.92], [6.38, 3.3, 21.73], [-2.36, 7.75, 21.63], [7.47, 1.51, 19.14], [1.75, 12.11, 19.16], [6.13, 4.07, 19.15], [4.5, 1.36, 18.68], [-1.8, 12.25, 19.23], [4.55, 6.6, 18.52], [2.91, 4.48, 18.99], [1.8, 1.92, 19.11], [4.43, 11.95, 18.45], [3.01, 9.57, 19.14], [1.83, 7.02, 19.18], [0.11, 4.22, 18.52], [0.08, 9.25, 18.67], [-1.33, 6.7, 18.96], [-2.71, 9.28, 19.02], [4.05, 12.08, 20.9], [-0.18, 3.22, 20.84], [-0.12, 7.79, 20.87], [-0.08, 12.1, 21.04], [4.22, 3.2, 20.8], [4.21, 7.79, 20.78], [2.91, 1.05, 21.5], [2.89, 5.51, 21.49], [2.9, 9.89, 21.76], [7.28, 1.05, 21.77], [-1.48, 5.45, 21.46], [-1.46, 9.91, 21.5], [4.76, 10.36, 0.69], [0.4, 1.56, 0.61], [0.36, 5.93, 0.54], [0.36, 10.29, 0.67], [4.74, 1.54, 0.56], [4.75, 5.96, 0.52], [-0.9, 12.53, 1.56], [3.49, 3.76, 1.45], [3.5, 8.13, 1.53], [3.49, 12.54, 1.59], [-0.9, 3.76, 1.47], [-0.9, 8.13, 1.5], [1.29, 0.33, 2.82], [1.28, 4.69, 2.75], [1.28, 9.05, 2.81], [5.66, 0.34, 2.82], [5.66, 4.69, 2.74], [5.66, 9.06, 2.81], [-1.83, 11.28, 3.75], [2.55, 2.53, 3.7], [2.55, 6.88, 3.68], [2.54, 11.29, 3.74], [6.92, 2.53, 3.71], [-1.84, 6.87, 3.68], [4.75, 10.36, 5.02], [0.34, 1.63, 5.0], [0.34, 5.98, 4.96], [0.35, 10.37, 5.0], [4.73, 1.63, 5.0], [4.74, 5.98, 4.97], [-0.92, 12.62, 5.91], [3.46, 3.81, 5.91], [3.48, 8.17, 5.88], [3.45, 12.6, 5.92], [-0.93, 3.81, 5.91], [-0.94, 8.19, 5.84], [1.25, 0.41, 7.18], [1.25, 4.76, 7.17], [1.32, 9.13, 7.1], [5.66, 0.38, 7.2], [5.62, 4.73, 7.19], [-3.1, 9.16, 7.26], [-1.9, 11.5, 8.03], [2.54, 2.58, 8.13], [2.55, 6.92, 8.02], [2.53, 11.29, 8.07], [6.91, 2.57, 8.17], [-1.87, 6.95, 8.08], [4.72, 10.36, 9.41], [0.34, 1.63, 9.46], [0.28, 6.05, 9.28], [0.34, 10.38, 9.27], [4.74, 1.61, 9.44], [4.68, 5.99, 9.45], [-0.88, 12.57, 10.34], [3.37, 3.95, 10.33], [3.33, 8.18, 10.21], [3.43, 12.46, 10.26], [-0.92, 3.86, 10.34], [-0.83, 8.17, 10.35], [7.4, 3.1, 12.54], [1.37, 13.24, 12.02], [5.55, 5.16, 12.03], [4.59, 2.59, 11.98], [-1.39, 13.52, 12.48], [4.68, 8.01, 12.13], [3.02, 5.79, 12.58], [1.36, 2.98, 12.06], [0.12, 0.33, 12.05], [3.16, 10.89, 12.51], [1.49, 8.24, 11.9], [0.18, 5.56, 11.94], [0.09, 10.73, 11.82], [-1.28, 8.25, 12.52], [-2.83, 10.82, 11.68], [7.32, 0.99, 14.29], [1.25, 11.93, 14.35], [5.62, 4.01, 14.42], [4.65, 1.43, 14.68], [-1.41, 11.51, 14.26], [4.7, 6.73, 14.66], [3.01, 3.64, 14.26], [1.27, 1.49, 14.37], [-4.08, 12.04, 14.64], [2.98, 8.85, 14.3], [1.19, 6.76, 14.32], [0.31, 4.15, 14.62], [0.3, 9.4, 14.63], [-1.48, 6.2, 14.23], [-3.12, 9.4, 14.26], [7.24, 2.95, 16.49], [1.91, 13.5, 16.77], [6.3, 5.56, 16.72], [4.52, 3.44, 16.85], [-1.55, 13.49, 16.54], [4.52, 8.72, 16.78], [2.86, 5.64, 16.38], [1.89, 3.05, 16.7], [0.21, 0.86, 16.78], [2.8, 10.86, 16.45], [1.88, 8.3, 16.75], [0.23, 6.14, 16.74], [0.13, 11.36, 16.84], [-1.56, 8.21, 16.42], [-2.51, 10.87, 16.73], [-3.12, 12.55, 0.72], [1.25, 3.8, 0.57], [1.24, 8.18, 0.65], [1.22, 12.57, 0.73], [5.62, 3.81, 0.58], [5.65, 8.2, 0.62], [-1.77, 10.37, 1.5], [2.62, 1.62, 1.43], [2.62, 5.98, 1.41], [2.62, 10.37, 1.55], [6.99, 1.63, 1.46], [-1.78, 5.99, 1.37], [4.81, 11.22, 2.9], [0.41, 2.47, 2.83], [0.41, 6.81, 2.81], [0.4, 11.22, 2.88], [4.79, 2.47, 2.83], [4.8, 6.82, 2.82], [3.42, 0.29, 3.68], [3.42, 4.65, 3.62], [3.44, 9.02, 3.68], [7.8, 0.3, 3.69], [-0.97, 4.66, 3.62], [-0.96, 9.02, 3.66], [-3.15, 12.62, 5.07], [1.22, 3.85, 5.03], [1.22, 8.21, 5.02], [1.22, 12.62, 5.06], [5.6, 3.85, 5.04], [5.64, 8.23, 5.07], [-1.76, 10.4, 5.91], [2.59, 1.69, 5.87], [2.59, 6.04, 5.83], [2.61, 10.44, 5.84], [6.97, 1.68, 5.88], [-1.8, 6.06, 5.85], [4.75, 11.29, 7.26], [0.38, 2.53, 7.29], [0.35, 6.95, 7.2], [0.36, 11.23, 7.21], [4.78, 2.52, 7.28], [4.79, 6.88, 7.25], [-0.96, 13.52, 8.07], [3.4, 4.71, 8.06], [3.42, 9.08, 8.02], [3.41, 13.46, 8.09], [-1.02, 4.72, 8.03], [-3.12, 12.64, 9.62], [1.19, 3.92, 9.5], [1.15, 8.28, 9.26], [1.21, 12.58, 9.46], [5.58, 3.85, 9.63], [5.51, 8.11, 9.56], [-1.74, 9.75, 9.17], [2.58, 1.65, 10.27], [2.38, 6.09, 10.19], [2.42, 10.34, 10.21], [6.96, 1.64, 10.34], [-1.8, 6.12, 10.21]]}, "notes_on_the_results": {"doubts": ["For the Si vacancy, at the interface: the host can rebuild around it into a structure that is 0.91 eV lower in r²SCAN, at the relaxations' settings. That was set aside, so its forms here are only metastable, and a route through rebuilt ones might have a lower top.", "For the Si vacancy, at the interface: in r²SCAN, the cell without the defect is magnetic, which may be an artefact.", "For the Si vacancy, at the interface: the final single point at its lowest form is magnetic, which lowers it by 0.27 eV in r²SCAN, and it wasn't relaxed in that state.", "For the Si vacancy, at the interface: the final single point at its highest point along [100] is magnetic, which lowers it by 0.33 eV in r²SCAN, and it wasn't relaxed in that state.", "For the Si vacancy, at the interface: its highest hop along [100] moves 4 atoms at once, by 7.3 Å in all, in a cell only 8.8 Å wide, so its barrier may depend on that width.", "For the Si vacancy, at the interface: the final single point at its highest point along [010] is magnetic, which lowers it by 0.35 eV in r²SCAN, and it wasn't relaxed in that state.", "For the Si vacancy, in the perfect crystal: the final single point at its lowest form is magnetic, which lowers it by 0.19 eV in r²SCAN, and it wasn't relaxed in that state.", "For the Si vacancy, in the perfect crystal: the final single point at its highest point in any direction is magnetic, which lowers it by 0.16 eV in r²SCAN, and it wasn't relaxed in that state.", "r²SCAN gives CoSi moments here that are probably that functional's error, and which have moved its values at such interfaces by up to about 30%. So the other methods are the better guide."]}, "run_times": ["search for forms and paths on the learned potential PET-MAD (203 atoms): 12,677 s on 16 vCPUs (AMD EPYC).", "r²SCAN relaxations of forms, paths and saddles in the DFT code, 36 runs (203 atoms): 148 to 2,829 s each on 16 vCPUs (AMD EPYC, Intel Xeon).", "search for forms and paths on the learned potential PET-MAD, 11 runs (127 to 203 atoms): 2 to 2,505 s each on 8 vCPUs (AMD EPYC, Intel Xeon).", "r²SCAN single point, with a search for lower electronic states, in the DFT code, in which at least one calculation stopped for want of memory, 16 runs (203 atoms): 147 to 21,442 s each on 16 vCPUs (AMD EPYC, Intel Xeon, Intel Xeon 6975P-C, Intel Xeon Platinum 8259CL, Intel Xeon Platinum 8488C).", "r²SCAN single point, with a search for lower electronic states, in the DFT code, 8 runs (203 atoms): 7,809 to 27,512 s each on 32 vCPUs (AMD EPYC, AMD EPYC 9755, Intel Xeon).", "r²SCAN single point, with a search for lower electronic states, in the DFT code, 9 runs (203 to 204 atoms): 436 to 650 s each on one H100.", "r²SCAN single point, with a search for lower electronic states, in the DFT code, 12 runs (127 to 203 atoms): 32 to 414 s each on one H200.", "PBEsol stresses of the perfect crystal, for its lattice, in the DFT code (8 atoms): 11 s on 16 vCPUs (AMD EPYC).", "PBEsol single point, with a search for lower electronic states, in the DFT code, 4 runs (203 atoms): 32 to 37 s each on one H100.", "RPBE stresses of the perfect crystal, for its lattice, in the DFT code (8 atoms): 11 s on 16 vCPUs (AMD EPYC).", "RPBE single point, with a search for lower electronic states, in the DFT code, 5 runs (203 to 204 atoms): 42 to 68 s each on one H100.", "PBEsol single point, with a search for lower electronic states, in the DFT code, 4 runs (127 to 204 atoms): 24 to 35 s each on one H200.", "r²SCAN relaxations of forms, paths and saddles in the DFT code, 6 runs (127 atoms): 252 to 568 s each on 8 vCPUs (AMD EPYC).", "RPBE single point, with a search for lower electronic states, in the DFT code, 3 runs (127 to 128 atoms): 20 to 29 s each on one H200."]}